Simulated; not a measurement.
{"material": "P4₂/nmc Zn₃P₂(001) on Cmc2₁ Cs₂Se₃(010)", "family": "junctions of semiconductors and insulators", "design": {"substrate": "Cs2Se3", "film": "Zn3P2", "fit": 1}, "method": "One abrupt interface between two stoichiometric slabs in vacuum, at 0 K, with the film strained to the substrate. Indices are on the axes of each space group's standard setting. Each crystal was relaxed beforehand in r²SCAN+rVV10 in VASP. The learned potential PET-MAD ranked its faces and endings, and with D3 chose the arrangement, and but for magnetic metals and some other magnets set the film's thinning and inner displacements and each slab's far face, which DFT holds as they are. r²SCAN+rVV10 in our DFT code (PAW, 480 eV, dipole correction) relaxed up to 6 Å on each side of the interface, and the same atoms of each slab alone, for up to three pairs of endings. The values are those of the pair with the highest work of separation less the cost of its two cuts, which is the potential's less what the bare slabs gain in DFT. Band edges are those of the unstrained bulk crystals in HSE06, plus any spin–orbit shift from r²SCAN in VASP, lined up by the atoms' potentials in each slab's middle, and followed to the interface along any field there.", "check_against_measurements": {"summary": "The valence offsets were compared with published measurements on 103 pairs, whatever face was measured, and the conduction offsets on 40, many of them derived from measured gaps. They were 0.91 and 0.93 eV off (root mean square). Half of the valence offsets were within 0.38 eV, but 19 missed by over 1 eV, and the worst by 3.9 eV. Sorted afterwards, those with a face that is said to be made neutral by a partly filled plane, or with a warning of a field, did no better than predicting no change, and those with a gap of over 6 eV were about 1.2 eV off. The work and the dipole are unchecked. About a fifth of the library was added after this comparison: most of its magnets, ordered alloys and semimetals, every crystal of over 24 atoms, and those with Pr, Nd or a noble gas.", "properties": {"valence offset": {"bar": "missed, with a mean error in a change of 0.92 eV, against a bar of 0.35 and 1.76 for predicting no change", "least_change_taken_as_resolved": "0.95 eV"}, "conduction offset": {"bar": "missed, with a mean error in a change of 0.70 eV, against a bar of 0.35 and 1.42 for predicting no change", "least_change_taken_as_resolved": "0.95 eV"}}}, "warnings": ["Only those faces of Zn₃P₂ that have small cells were tried, so it may have one of lower energy.", "Nothing tests how far the two crystals would react in time, or whether this interface could be grown. Other faces, endings or oxygen contents can give very different values."], "caution": "Some of these results are doubtful; see the notes after them.", "substrate": {"formula": "Cs2Se3", "space_group": "Cmc2_1", "lattice_lengths_A": [7.955, 11.486, 8.168], "face": "(010)", "cells_in_the_ending": 1, "outer_planes_before_relaxing": "Cs₂, Se₂ at 1.1 Å, Se at 1.6 Å, Se at 2.4 Å", "on_the_relaxed_bare_face": "each element's outermost atom lies at a depth of 0.0 Å for Cs and 0.9 Å for Se", "hse06_gap_eV": 1.64, "r2scan_rvv10_gap_without_spin_orbit_coupling_eV": 1.02, "spin_orbit_coupling_included": true, "bare_ionisation_energy_eV": 3.48, "bare_electron_affinity_eV": 1.85}, "film": {"formula": "Zn3P2", "space_group": "P4_2/nmc", "lattice_lengths_A": [7.996, 7.996, 11.306], "face": "(001)", "cells_in_the_ending": 1, "outer_planes_before_relaxing": "Zn₂, P₂ at 1.2 Å, Zn₄ at 2.7 Å (the cut goes through a plane of P₄, and leaves it partly filled, with P₂)", "on_the_relaxed_bare_face": "each element's outermost atom lies at a depth of 0.0 Å for Zn and 0.6 Å for P", "note": "The lattice lengths are the unstrained crystal's, and the bare levels the strained film's.", "hse06_gap_eV": 1.17, "r2scan_rvv10_gap_without_spin_orbit_coupling_eV": 0.67, "spin_orbit_coupling_included": true, "bare_ionisation_energy_eV": 3.24, "bare_electron_affinity_eV": 2.07}, "fit": "1 cell of Zn₃P₂(001) on 1 of Cs₂Se₃(010), with [010] along [100], in 65.0 Å² and 120 atoms; the film is strained by +2.2% and −0.5% in the plane and −0.8% along its normal", "values": {"valence_offset_eV": 1.43, "conduction_offset_eV": 0.96, "work_of_separation_J_per_m2": 0.73, "shortest_distance_across_A": 2.44, "interface_dipole_eV": 1.18, "alignment": "staggered (type II), with the lower conduction edge in Cs₂Se₃ and the higher valence edge in Zn₃P₂"}, "standard_errors": {"valence_offset_eV": 0.2, "conduction_offset_eV": 0.2, "interface_dipole_eV": 0.2}, "definitions": {"valence_offset_eV": "The film's valence edge less the substrate's.", "conduction_offset_eV": "The film's conduction edge less the substrate's.", "work_of_separation_J_per_m2": "The energy to part the interface into two relaxed slabs, with the film still strained.", "shortest_distance_across_A": "The shortest distance between an atom of the substrate and one of the film.", "interface_dipole_eV": "How far joining raises the film's levels against the substrate's, from where a common vacuum level puts them.", "standard_errors": "Rough allowances for tied endings, a field in a slab, charge in r²SCAN's bands or a semimetal's gap on the k-mesh. They aren't statistical, and leave out the method's own error."}, "search": ["the learned potential PET-MAD, with D3's dispersion, relaxed 32 placings of 2 pairs of endings, and has a work of separation of 0.81 J/m² for this one", "Cs₂Se₃ ends, before relaxing and in one cell of its face, in Cs₂, Se₂ at 1.1 Å, Se at 1.6 Å, Se at 2.4 Å", "Zn₃P₂ ends, before relaxing and in one cell of its face, in Zn₂, P₂ at 1.2 Å, Zn₄ at 2.7 Å (the cut goes through a plane of P₄, and leaves it partly filled, with P₂)"], "other_endings": ["in the same DFT with Zn₃P₂ ending in P₂, Zn₂ at 1.2 Å, Zn₄ at 1.6 Å, P₄ at 2.9 Å (the cut goes through a plane of P₄, and leaves it partly filled, with P₂), which ranks 0.47 J/m² behind: valence offset −0.55 eV, conduction offset −1.01 eV, dipole +0.59 eV and work of separation 0.18 J/m², with a bare ionisation energy of 4.62 eV for Zn₃P₂ and Zn–Cs nearest across (its joined cell's furthest atom, of Zn, moved 1.33 Å; less sure, for a field in a slab, a rearranged joined cell and a rearranged bare slab)"], "bonding": "shortest distance across 2.44 Å (Zn–Se, the film's atom first); contacts within 1.17 times their covalent radii and 0.7 Å of both atoms' shortest: Zn–Se 3.1 per nm² at 2.44 Å, P–Cs 3.1 per nm² at 3.60–3.96 Å, Zn–Cs 3.1 per nm² at 4.10–4.25 Å", "structure": {"cell_A": [[7.955, 0.0, 0.0], [0.0, 8.168, 0.0], [0.0, 0.0, 60.48]], "symbols": "Cs Cs Se Se Se Se Se Se Cs Cs Cs Cs Se Se Se Se Se Se Cs Cs Cs Cs Se Se Se Se Se Se Cs Cs Cs Cs Se Se Se Se Se Se Cs Cs Zn Zn P P Zn Zn Zn Zn P P P P Zn Zn Zn Zn Zn Zn P P P P Zn Zn Zn Zn Zn Zn P P P P Zn Zn Zn Zn Zn Zn P P P P Zn Zn Zn Zn Zn Zn P P P P Zn Zn Zn Zn Zn Zn P P P P Zn Zn Zn Zn Zn Zn P P P P Zn Zn Zn Zn P P Zn Zn", "substrate_atoms": 40, "positions_from_the_learned_potential_A": [[7.95, 8.02, 7.04], [3.97, 2.5, 7.12], [2.09, 5.37, 7.97], [5.86, 5.36, 7.98], [3.98, 6.75, 8.42], [7.95, 2.67, 9.32], [1.9, 1.3, 9.81], [6.05, 1.3, 9.81], [0.0, 6.38, 10.72], [3.97, 4.15, 10.93], [3.98, 0.03, 12.65], [0.0, 2.3, 12.89], [6.08, 5.37, 13.7], [1.88, 5.37, 13.7], [7.96, 6.75, 14.23], [3.98, 2.66, 15.09], [5.85, 1.29, 15.62], [2.1, 1.29, 15.62], [3.98, 6.39, 16.43], [0.0, 4.11, 16.67], [0.0, 0.03, 18.39], [3.98, 2.3, 18.64], [2.1, 5.37, 19.45], [5.85, 5.37, 19.45], [3.98, 6.75, 19.97], [7.96, 2.66, 20.84], [1.88, 1.29, 21.36], [6.08, 1.29, 21.36], [0.0, 6.39, 22.17], [3.98, 4.11, 22.42], [3.98, 8.12, 24.0], [7.95, 2.33, 24.29], [6.05, 5.36, 25.3], [1.92, 5.34, 25.25], [0.02, 6.72, 25.78], [3.99, 2.67, 26.54], [5.89, 1.26, 26.96], [2.08, 1.28, 26.96], [3.95, 6.25, 28.0], [7.95, 4.11, 28.17], [1.95, 4.64, 53.44], [6.04, 4.63, 53.43], [3.99, 4.79, 52.81], [0.01, 4.74, 52.5], [3.99, 6.42, 51.12], [3.98, 3.13, 51.13], [0.01, 3.09, 50.8], [0.01, 6.4, 50.81], [5.89, 2.68, 49.94], [5.91, 6.85, 49.94], [2.07, 6.82, 49.94], [2.07, 2.65, 49.94], [1.82, 4.73, 48.73], [6.15, 4.76, 48.74], [6.23, 0.68, 48.7], [1.74, 0.65, 48.71], [3.98, 2.67, 48.21], [3.99, 6.81, 48.2], [3.99, 4.74, 47.19], [0.01, 4.74, 47.19], [3.99, 0.65, 47.07], [0.01, 0.66, 47.08], [0.02, 2.73, 46.01], [7.95, 6.75, 46.01], [5.73, 4.71, 45.62], [2.23, 4.78, 45.62], [2.22, 0.69, 45.5], [5.74, 0.63, 45.5], [6.05, 2.71, 44.33], [5.99, 6.71, 44.33], [1.92, 6.77, 44.33], [1.99, 2.78, 44.34], [4.01, 2.43, 43.14], [3.96, 7.06, 43.14], [7.93, 7.06, 43.01], [0.05, 2.43, 43.02], [1.97, 4.76, 42.69], [6.02, 4.73, 42.68], [3.99, 4.75, 41.58], [3.99, 0.66, 41.59], [0.02, 4.75, 41.46], [0.01, 0.66, 41.47], [2.04, 0.65, 40.36], [5.95, 0.67, 40.36], [4.02, 6.51, 40.03], [3.95, 2.98, 40.03], [7.94, 2.97, 39.91], [0.04, 6.52, 39.9], [5.9, 2.69, 38.72], [5.97, 6.87, 38.71], [2.07, 6.8, 38.71], [2.01, 2.63, 38.71], [1.77, 4.72, 37.55], [6.2, 4.77, 37.55], [6.21, 0.7, 37.43], [1.76, 0.62, 37.43], [3.97, 2.67, 37.04], [4.0, 6.81, 37.04], [3.99, 4.74, 35.97], [0.01, 4.76, 36.02], [3.99, 0.65, 35.88], [0.01, 0.67, 35.91], [0.01, 2.75, 34.85], [0.01, 6.76, 34.85], [5.7, 4.73, 34.32], [2.28, 4.76, 34.32], [2.18, 0.68, 34.33], [5.79, 0.65, 34.33], [6.06, 2.73, 33.14], [6.03, 6.74, 33.14], [1.93, 6.76, 33.14], [1.93, 2.75, 33.14], [3.99, 2.26, 32.23], [3.98, 7.27, 32.21], [0.0, 7.23, 31.96], [0.02, 2.2, 31.94], [3.99, 0.69, 30.51], [0.01, 0.6, 30.24], [2.06, 0.93, 29.37], [5.92, 0.91, 29.36]], "relaxed_positions_A": [[7.95, 8.02, 7.04], [3.97, 2.5, 7.12], [2.09, 5.37, 7.97], [5.86, 5.36, 7.98], [3.98, 6.75, 8.42], [7.95, 2.67, 9.32], [1.9, 1.3, 9.81], [6.05, 1.3, 9.81], [0.0, 6.38, 10.72], [3.97, 4.15, 10.93], [3.98, 0.03, 12.65], [0.0, 2.3, 12.89], [6.08, 5.37, 13.7], [1.88, 5.37, 13.7], [7.96, 6.75, 14.23], [3.98, 2.66, 15.09], [5.85, 1.29, 15.62], [2.1, 1.29, 15.62], [3.98, 6.39, 16.43], [0.0, 4.11, 16.67], [0.0, 0.03, 18.39], [3.98, 2.3, 18.64], [2.1, 5.37, 19.45], [5.85, 5.37, 19.45], [3.98, 6.75, 19.97], [7.96, 2.66, 20.84], [1.88, 1.29, 21.36], [6.08, 1.29, 21.36], [0.0, 6.39, 22.17], [3.98, 4.11, 22.42], [3.98, 8.12, 24.08], [7.96, 2.37, 24.31], [6.05, 5.33, 25.27], [1.91, 5.33, 25.27], [0.0, 6.7, 25.75], [3.98, 2.68, 26.51], [5.88, 1.26, 26.92], [2.08, 1.27, 26.93], [3.97, 6.16, 28.12], [7.95, 4.09, 28.3], [1.95, 4.66, 53.43], [6.04, 4.65, 53.43], [3.99, 4.81, 52.81], [0.01, 4.76, 52.5], [3.99, 6.43, 51.12], [3.98, 3.15, 51.13], [0.01, 3.11, 50.79], [0.01, 6.42, 50.81], [5.89, 2.69, 49.93], [5.91, 6.87, 49.93], [2.07, 6.84, 49.93], [2.07, 2.66, 49.93], [1.82, 4.75, 48.73], [6.15, 4.78, 48.73], [6.23, 0.7, 48.7], [1.74, 0.67, 48.7], [3.98, 2.68, 48.21], [3.99, 6.83, 48.2], [3.99, 4.75, 47.18], [0.01, 4.76, 47.19], [3.99, 0.67, 47.07], [0.01, 0.67, 47.08], [0.02, 2.75, 46.0], [7.95, 6.77, 46.0], [5.73, 4.72, 45.61], [2.23, 4.8, 45.62], [2.22, 0.7, 45.5], [5.74, 0.64, 45.49], [6.05, 2.73, 44.32], [5.99, 6.72, 44.33], [1.92, 6.79, 44.33], [1.99, 2.8, 44.33], [4.01, 2.45, 43.14], [3.96, 7.07, 43.14], [7.93, 7.07, 43.0], [0.05, 2.44, 43.01], [1.97, 4.77, 42.68], [6.02, 4.75, 42.68], [3.99, 4.76, 41.57], [3.99, 0.68, 41.58], [0.02, 4.76, 41.45], [0.02, 0.68, 41.46], [2.04, 0.66, 40.36], [5.95, 0.69, 40.36], [4.03, 6.53, 40.03], [3.95, 2.99, 40.03], [7.94, 2.99, 39.9], [0.04, 6.53, 39.9], [5.9, 2.7, 38.71], [5.97, 6.88, 38.71], [2.07, 6.81, 38.71], [2.01, 2.64, 38.71], [1.77, 4.73, 37.54], [6.2, 4.79, 37.54], [6.21, 0.71, 37.42], [1.76, 0.64, 37.42], [3.97, 2.68, 37.04], [4.0, 6.83, 37.04], [3.99, 4.75, 35.96], [0.01, 4.78, 35.99], [3.99, 0.67, 35.85], [0.01, 0.69, 35.88], [0.01, 2.77, 34.84], [0.0, 6.78, 34.83], [5.72, 4.74, 34.33], [2.25, 4.77, 34.34], [2.18, 0.68, 34.29], [5.8, 0.66, 34.29], [6.05, 2.75, 33.11], [6.02, 6.73, 33.09], [1.95, 6.75, 33.1], [1.93, 2.78, 33.11], [3.99, 2.26, 32.22], [3.99, 7.34, 32.19], [0.0, 7.24, 31.94], [0.02, 2.2, 31.94], [3.99, 0.74, 30.45], [0.01, 0.62, 30.21], [2.05, 0.91, 29.35], [5.92, 0.91, 29.34]], "largest_force_eV_per_A": 0.031}, "notes_on_the_results": {"warnings": ["Zn₃P₂'s bare levels, and so the dipole, are those of its partly filled plane, and may be far from a real surface's. So may the line-up, where the crystals hardly bond.", "In r²SCAN's narrower gaps the two crystals' bands overlap, so charge that passes between them may make the offsets too small."]}, "run_times": ["structure search with the learned potential PET-MAD and D3 (120 atoms): 375 s on 16 vCPUs (AMD EPYC).", "r²SCAN+rVV10 potentials and edges of a bulk crystal in our DFT code, 2 runs (10 to 40 atoms): 11 to 21 s each on 16 vCPUs (AMD EPYC, Intel Xeon).", "HSE06 band edges of a bulk crystal in our DFT code (10 atoms): 37 s on 16 vCPUs (Intel Xeon).", "HSE06 band edges of a bulk crystal in our DFT code (40 atoms): 12 s on 60 vCPUs (AMD EPYC).", "r²SCAN+rVV10 relaxation of a slab in our DFT code, 5 runs (40 to 120 atoms): 38 to 1,047 s each on 16 vCPUs (AMD EPYC, Intel Xeon).", "r²SCAN+rVV10 single point of a slab in our DFT code, 5 runs (40 to 120 atoms): 45 to 473 s each on 16 vCPUs (AMD EPYC, Intel Xeon)."]}